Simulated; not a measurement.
{"material": "Cmc2₁ BaMgF₄(010) on P4/nmm BaHfN₂(001)", "family": "junctions of semiconductors and insulators", "design": {"substrate": "BaHfN2", "film": "BaMgF4", "fit": 1}, "method": "One abrupt interface between two stoichiometric slabs in vacuum, at 0 K, with the film strained to the substrate. Indices are on the axes of each space group's standard setting. Each crystal was relaxed beforehand in r²SCAN+rVV10 in VASP. The learned potential PET-MAD ranked its faces and endings, and with D3 chose the arrangement, and but for magnetic metals and some other magnets set the film's thinning and inner displacements and each slab's far face, which DFT holds as they are. r²SCAN+rVV10 in our DFT code (PAW, 480 eV, dipole correction) relaxed up to 6 Å on each side of the interface, and the same atoms of each slab alone, for up to three pairs of endings. The values are those of the pair with the highest work of separation less the cost of its two cuts, which is the potential's less what the bare slabs gain in DFT. Band edges are those of the unstrained bulk crystals in HSE06, plus any spin–orbit shift from r²SCAN in VASP, lined up by the atoms' potentials in each slab's middle, and followed to the interface along any field there.", "check_against_measurements": {"summary": "The valence offsets were compared with published measurements on 103 pairs, whatever face was measured, and the conduction offsets on 40, many of them derived from measured gaps. They were 0.91 and 0.93 eV off (root mean square). Half of the valence offsets were within 0.38 eV, but 19 missed by over 1 eV, and the worst by 3.9 eV. Sorted afterwards, those with a face that is said to be made neutral by a partly filled plane, or with a warning of a field, did no better than predicting no change, and those with a gap of over 6 eV were about 1.2 eV off. The work and the dipole are unchecked. About a fifth of the library was added after this comparison: most of its magnets, ordered alloys and semimetals, every crystal of over 24 atoms, and those with Pr, Nd or a noble gas.", "properties": {"valence offset": {"bar": "missed, with a mean error in a change of 0.92 eV, against a bar of 0.35 and 1.76 for predicting no change", "least_change_taken_as_resolved": "0.95 eV"}, "conduction offset": {"bar": "missed, with a mean error in a change of 0.70 eV, against a bar of 0.35 and 1.42 for predicting no change", "least_change_taken_as_resolved": "0.95 eV"}}}, "known_limit": "Our DFT code often warns that a k-mesh, which is shifted off Γ, lacks the crystal's symmetry. For 107 bulk crystals with that warning, the HSE06 gaps were within 0.1 eV of VASP's. Its effect on the slabs is untested.", "warnings": ["Nothing tests how far the two crystals would react in time, or whether this interface could be grown. Other faces, endings or oxygen contents can give very different values."], "substrate": {"formula": "BaHfN2", "space_group": "P4/nmm", "lattice_lengths_A": [4.123, 4.123, 8.356], "face": "(001)", "cells_in_the_ending": 1, "outer_planes_before_relaxing": "BaN, Hf at 2.2 Å, N₂ at 2.9 Å", "on_the_relaxed_bare_face": "each element's outermost atom lies at a depth of 0.0 Å for Ba, 0.3 Å for N and 2.2 Å for Hf", "hse06_gap_eV": 2.14, "r2scan_rvv10_gap_without_spin_orbit_coupling_eV": 1.6, "spin_orbit_coupling_included": true, "bare_ionisation_energy_eV": 2.55, "bare_electron_affinity_eV": 0.41}, "film": {"formula": "BaMgF4", "space_group": "Cmc2_1", "lattice_lengths_A": [4.108, 14.245, 5.765], "face": "(010)", "cells_in_the_ending": 1, "outer_planes_before_relaxing": "F, F at 0.4 Å, Ba at 0.7 Å, MgF at 1.6 Å", "on_the_relaxed_bare_face": "each element's outermost atom lies at a depth of 0.0 Å for F, 0.8 Å for Ba and 1.5 Å for Mg", "note": "The lattice lengths are the unstrained crystal's, and the bare levels the strained film's.", "hse06_gap_eV": 9.46, "r2scan_rvv10_gap_without_spin_orbit_coupling_eV": 8.11, "spin_orbit_coupling_included": true, "bare_ionisation_energy_eV": 10.15, "bare_electron_affinity_eV": 0.68}, "fit": "3 cells of BaMgF₄(010) on 4 of BaHfN₂(001), with [100] along [100], in 68.0 Å² and 204 atoms; the film is strained by +0.4% and −4.6% in the plane and +1.9% along its normal", "values": {"valence_offset_eV": -6.29, "conduction_offset_eV": 1.03, "work_of_separation_J_per_m2": 0.76, "shortest_distance_across_A": 2.55, "interface_dipole_eV": 1.31, "alignment": "straddling (type I), with the lower conduction edge in BaHfN₂ and the higher valence edge in BaHfN₂"}, "standard_errors": {}, "definitions": {"valence_offset_eV": "The film's valence edge less the substrate's.", "conduction_offset_eV": "The film's conduction edge less the substrate's.", "work_of_separation_J_per_m2": "The energy to part the interface into two relaxed slabs, with the film still strained.", "shortest_distance_across_A": "The shortest distance between an atom of the substrate and one of the film.", "interface_dipole_eV": "How far joining raises the film's levels against the substrate's, from where a common vacuum level puts them."}, "search": ["the learned potential PET-MAD, with D3's dispersion, relaxed 32 placings, and has a work of separation of 1.00 J/m² for this one", "BaHfN₂ ends, before relaxing and in one cell of its face, in BaN, Hf at 2.2 Å, N₂ at 2.9 Å", "BaMgF₄ ends, before relaxing and in one cell of its face, in F, F at 0.4 Å, Ba at 0.7 Å, MgF at 1.6 Å"], "other_endings": [], "bonding": "shortest distance across 2.55 Å (F–Ba, the film's atom first); contacts within 1.17 times their covalent radii and 0.7 Å of both atoms' shortest: F–Ba 8.8 per nm² at 2.55–3.00 Å, Ba–N 2.9 per nm² at 2.91–2.99 Å", "structure": {"cell_A": [[4.123, 0.0, 0.0], [0.0, 16.491, 0.0], [0.0, 0.0, 60.48]], "symbols": "Ba N Hf N N Hf N Ba Ba N Hf N N Hf N Ba Ba N Hf N N Hf N Ba Ba N Hf N N Hf N Ba Ba N Hf N N Hf N Ba Ba N Hf N N Hf N Ba Ba N Hf N N Hf N Ba Ba N Hf N N Hf N Ba Ba N Hf N N Hf N Ba Ba N Hf N N Hf N Ba Ba N Hf N N Hf N Ba Ba N Hf N N Hf N Ba F F Ba Mg F F F F Mg Ba F F F F Ba Mg F F F F Mg Ba F F F F Ba Mg F F F F Mg Ba F F F F Ba Mg F F F F Mg Ba F F F F Ba Mg F F F F Mg Ba F F F F Ba Mg F F F F Mg Ba F F F F Ba Mg F F F F Mg Ba F F F F Ba Mg F F F F Mg Ba F F F F Ba Mg F F F F Mg Ba F F", "substrate_atoms": 96, "positions_from_the_learned_potential_A": [[0.0, 2.06, 7.52], [2.05, 16.48, 7.87], [2.06, 16.49, 9.83], [0.0, 16.49, 10.55], [2.06, 2.06, 10.56], [0.0, 2.06, 11.27], [0.0, 2.06, 13.24], [2.06, 0.0, 13.46], [0.0, 2.06, 15.99], [2.06, 0.0, 16.21], [2.06, 0.0, 18.19], [0.0, 0.0, 18.91], [2.06, 2.06, 18.91], [0.0, 2.06, 19.62], [0.0, 2.06, 21.6], [2.06, 0.0, 21.82], [0.0, 2.06, 24.35], [2.06, 0.0, 24.57], [2.06, 16.49, 26.53], [0.0, 16.49, 27.19], [2.06, 2.07, 27.22], [0.0, 2.04, 27.94], [0.0, 2.0, 29.88], [2.06, 16.47, 30.33], [0.0, 6.18, 7.52], [2.05, 4.12, 7.87], [2.06, 4.12, 9.83], [0.0, 4.12, 10.55], [2.06, 6.18, 10.56], [0.0, 6.18, 11.27], [0.0, 6.18, 13.24], [2.06, 4.12, 13.46], [0.0, 6.18, 15.99], [2.06, 4.12, 16.21], [2.06, 4.12, 18.19], [0.0, 4.12, 18.91], [2.06, 6.18, 18.91], [0.0, 6.18, 19.62], [0.0, 6.18, 21.6], [2.06, 4.12, 21.82], [0.0, 6.18, 24.35], [2.06, 4.12, 24.57], [2.06, 4.14, 26.55], [0.0, 4.14, 27.27], [2.06, 6.19, 27.28], [0.0, 6.19, 28.03], [4.12, 6.16, 29.98], [2.06, 4.0, 30.2], [0.0, 10.3, 7.52], [2.05, 8.24, 7.87], [2.06, 8.24, 9.83], [0.0, 8.24, 10.55], [2.06, 10.3, 10.56], [0.0, 10.31, 11.27], [0.0, 10.31, 13.24], [2.06, 8.25, 13.46], [0.0, 10.31, 15.99], [2.06, 8.25, 16.21], [2.06, 8.25, 18.19], [0.0, 8.25, 18.91], [2.06, 10.31, 18.91], [0.0, 10.31, 19.62], [0.0, 10.31, 21.6], [2.06, 8.25, 21.82], [0.0, 10.31, 24.35], [2.06, 8.25, 24.57], [2.06, 8.25, 26.57], [0.0, 8.25, 27.28], [2.06, 10.3, 27.28], [0.0, 10.31, 28.03], [4.12, 10.39, 29.99], [2.06, 8.24, 30.44], [0.0, 14.43, 7.52], [2.05, 12.36, 7.87], [2.06, 12.37, 9.83], [0.0, 12.37, 10.55], [2.06, 14.43, 10.56], [0.0, 14.43, 11.27], [0.0, 14.43, 13.24], [2.06, 12.37, 13.46], [0.0, 14.43, 15.99], [2.06, 12.37, 16.21], [2.06, 12.37, 18.19], [0.0, 12.37, 18.91], [2.06, 14.43, 18.91], [0.0, 14.43, 19.62], [0.0, 14.43, 21.6], [2.06, 12.37, 21.82], [0.0, 14.43, 24.35], [2.06, 12.37, 24.57], [2.06, 12.35, 26.55], [0.0, 12.36, 27.25], [2.06, 14.42, 27.22], [0.0, 14.44, 27.94], [4.12, 14.48, 29.88], [2.06, 12.48, 30.27], [2.05, 12.28, 52.96], [2.05, 15.03, 52.62], [4.11, 13.65, 52.11], [2.05, 11.04, 51.49], [4.11, 11.02, 51.35], [2.05, 12.7, 50.41], [2.05, 15.48, 49.84], [4.11, 13.79, 48.95], [2.05, 13.81, 48.84], [4.11, 10.92, 48.0], [2.05, 12.36, 47.61], [2.05, 14.96, 47.27], [4.11, 12.21, 45.71], [4.11, 15.11, 45.37], [2.05, 13.66, 44.98], [4.11, 11.07, 44.14], [2.05, 11.05, 44.04], [4.11, 12.76, 43.19], [4.11, 15.51, 42.53], [2.05, 13.8, 41.68], [4.11, 13.81, 41.58], [2.05, 10.92, 40.74], [4.11, 12.36, 40.36], [4.11, 14.96, 40.02], [2.05, 12.21, 38.45], [2.05, 15.11, 38.11], [4.11, 13.64, 37.82], [2.05, 11.06, 36.89], [4.11, 11.04, 36.76], [2.05, 12.64, 35.74], [2.05, 15.39, 35.36], [4.11, 13.79, 34.25], [2.05, 13.82, 34.2], [4.11, 10.96, 33.65], [2.05, 12.37, 32.95], [2.05, 15.16, 32.8], [2.05, 6.79, 52.96], [2.05, 9.53, 52.62], [4.11, 8.15, 52.11], [2.05, 5.54, 51.49], [4.11, 5.52, 51.35], [2.05, 7.2, 50.41], [2.05, 9.98, 49.84], [4.11, 8.29, 48.95], [2.05, 8.31, 48.84], [4.11, 5.42, 48.0], [2.05, 6.87, 47.61], [2.05, 9.46, 47.27], [4.11, 6.71, 45.71], [4.11, 9.61, 45.37], [2.05, 8.17, 44.98], [4.11, 5.57, 44.14], [2.05, 5.55, 44.04], [4.11, 7.27, 43.19], [4.11, 10.01, 42.53], [2.05, 8.3, 41.68], [4.11, 8.32, 41.58], [2.05, 5.42, 40.74], [4.11, 6.87, 40.36], [4.11, 9.46, 40.02], [2.05, 6.71, 38.45], [2.05, 9.61, 38.11], [4.11, 8.16, 37.82], [2.05, 5.55, 36.89], [4.11, 5.54, 36.75], [2.05, 7.14, 35.77], [2.05, 9.93, 35.32], [4.11, 8.3, 34.31], [2.05, 8.33, 34.27], [4.11, 5.55, 33.66], [2.05, 6.93, 32.96], [2.05, 9.57, 32.78], [2.05, 1.29, 52.96], [2.05, 4.03, 52.62], [4.11, 2.66, 52.11], [2.05, 0.05, 51.49], [4.11, 0.02, 51.35], [2.05, 1.7, 50.41], [2.05, 4.48, 49.84], [4.11, 2.79, 48.95], [2.05, 2.82, 48.84], [4.11, 16.41, 48.0], [2.05, 1.37, 47.61], [2.05, 3.96, 47.27], [4.11, 1.22, 45.71], [4.11, 4.12, 45.37], [2.05, 2.67, 44.98], [4.11, 0.07, 44.14], [2.05, 0.05, 44.04], [4.11, 1.77, 43.19], [4.11, 4.52, 42.53], [2.05, 2.8, 41.68], [4.11, 2.82, 41.58], [2.05, 16.41, 40.74], [4.11, 1.37, 40.36], [4.11, 3.96, 40.02], [2.05, 1.22, 38.45], [2.05, 4.12, 38.11], [4.11, 2.67, 37.82], [2.05, 0.06, 36.91], [4.11, 0.06, 36.75], [2.05, 1.61, 35.73], [2.05, 4.42, 35.32], [4.11, 2.82, 34.27], [2.05, 2.83, 34.2], [4.11, 0.03, 33.86], [2.05, 1.35, 32.97], [2.05, 4.14, 32.78]], "relaxed_positions_A": [[0.0, 2.06, 7.52], [2.05, 16.48, 7.87], [2.06, 16.49, 9.83], [0.0, 16.49, 10.55], [2.06, 2.06, 10.56], [0.0, 2.06, 11.27], [0.0, 2.06, 13.24], [2.06, 0.0, 13.46], [0.0, 2.06, 15.99], [2.06, 0.0, 16.21], [2.06, 0.0, 18.19], [0.0, 0.0, 18.91], [2.06, 2.06, 18.91], [0.0, 2.06, 19.62], [0.0, 2.06, 21.6], [2.06, 0.0, 21.82], [0.0, 2.06, 24.35], [2.06, 0.0, 24.57], [2.06, 16.48, 26.51], [-0.0, 16.48, 27.15], [2.06, 2.07, 27.2], [-0.0, 2.02, 27.89], [-0.0, 1.96, 29.84], [2.06, 16.49, 30.25], [0.0, 6.18, 7.52], [2.05, 4.12, 7.87], [2.06, 4.12, 9.83], [0.0, 4.12, 10.55], [2.06, 6.18, 10.56], [0.0, 6.18, 11.27], [0.0, 6.18, 13.24], [2.06, 4.12, 13.46], [0.0, 6.18, 15.99], [2.06, 4.12, 16.21], [2.06, 4.12, 18.19], [0.0, 4.12, 18.91], [2.06, 6.18, 18.91], [0.0, 6.18, 19.62], [0.0, 6.18, 21.6], [2.06, 4.12, 21.82], [0.0, 6.18, 24.35], [2.06, 4.12, 24.57], [2.06, 4.14, 26.54], [-0.0, 4.13, 27.28], [2.06, 6.19, 27.32], [-0.0, 6.17, 28.06], [4.12, 6.1, 30.06], [2.06, 3.89, 30.02], [0.0, 10.3, 7.52], [2.05, 8.24, 7.87], [2.06, 8.24, 9.83], [0.0, 8.24, 10.55], [2.06, 10.3, 10.56], [0.0, 10.31, 11.27], [0.0, 10.31, 13.24], [2.06, 8.25, 13.46], [0.0, 10.31, 15.99], [2.06, 8.25, 16.21], [2.06, 8.25, 18.19], [0.0, 8.25, 18.91], [2.06, 10.31, 18.91], [0.0, 10.31, 19.62], [0.0, 10.31, 21.6], [2.06, 8.25, 21.82], [0.0, 10.31, 24.35], [2.06, 8.25, 24.57], [2.06, 8.25, 26.58], [-0.0, 8.25, 27.35], [2.06, 10.3, 27.33], [-0.0, 10.33, 28.08], [4.12, 10.41, 30.08], [2.06, 8.21, 30.26], [0.0, 14.43, 7.52], [2.05, 12.36, 7.87], [2.06, 12.37, 9.83], [0.0, 12.37, 10.55], [2.06, 14.43, 10.56], [0.0, 14.43, 11.27], [0.0, 14.43, 13.24], [2.06, 12.37, 13.46], [0.0, 14.43, 15.99], [2.06, 12.37, 16.21], [2.06, 12.37, 18.19], [0.0, 12.37, 18.91], [2.06, 14.43, 18.91], [0.0, 14.43, 19.62], [0.0, 14.43, 21.6], [2.06, 12.37, 21.82], [0.0, 14.43, 24.35], [2.06, 12.37, 24.57], [2.06, 12.34, 26.55], [-0.0, 12.35, 27.27], [2.06, 14.41, 27.2], [-0.0, 14.45, 27.9], [4.12, 14.49, 29.85], [2.06, 12.63, 30.16], [2.05, 12.3, 52.83], [2.05, 15.05, 52.49], [4.11, 13.67, 51.98], [2.06, 11.06, 51.35], [4.12, 11.04, 51.22], [2.06, 12.72, 50.28], [2.05, 15.5, 49.71], [4.12, 13.81, 48.82], [2.06, 13.83, 48.71], [4.12, 10.94, 47.87], [2.06, 12.38, 47.48], [2.06, 14.98, 47.14], [4.12, 12.23, 45.58], [4.12, 15.13, 45.24], [2.06, 13.68, 44.85], [4.12, 11.08, 44.01], [2.06, 11.07, 43.91], [4.12, 12.78, 43.06], [4.12, 15.53, 42.4], [2.06, 13.82, 41.55], [4.12, 13.83, 41.45], [2.06, 10.94, 40.61], [4.12, 12.38, 40.22], [4.12, 14.98, 39.88], [2.06, 12.23, 38.32], [2.06, 15.13, 37.98], [4.12, 13.65, 37.59], [2.06, 11.07, 36.71], [4.12, 11.04, 36.72], [2.06, 12.79, 35.77], [2.06, 15.46, 35.21], [4.12, 13.81, 34.21], [2.06, 13.8, 34.12], [4.12, 10.82, 32.95], [2.06, 12.37, 32.84], [2.06, 15.12, 32.67], [2.05, 6.81, 52.83], [2.05, 9.55, 52.49], [4.11, 8.17, 51.98], [2.06, 5.56, 51.35], [4.12, 5.54, 51.22], [2.06, 7.22, 50.28], [2.05, 10.0, 49.71], [4.12, 8.31, 48.82], [2.06, 8.33, 48.71], [4.12, 5.44, 47.87], [2.06, 6.88, 47.48], [2.06, 9.48, 47.14], [4.12, 6.73, 45.58], [4.12, 9.63, 45.24], [2.06, 8.19, 44.85], [4.12, 5.59, 44.01], [2.06, 5.57, 43.91], [4.12, 7.28, 43.06], [4.12, 10.03, 42.4], [2.06, 8.32, 41.55], [4.12, 8.34, 41.45], [2.06, 5.44, 40.61], [4.12, 6.88, 40.22], [4.12, 9.48, 39.88], [2.06, 6.73, 38.32], [2.06, 9.63, 37.98], [4.12, 8.19, 37.61], [2.06, 5.59, 36.72], [4.12, 5.55, 36.72], [2.06, 7.31, 35.8], [2.06, 10.06, 35.07], [4.12, 8.3, 34.17], [2.06, 8.34, 34.19], [4.12, 5.53, 33.0], [2.06, 6.93, 32.89], [2.06, 9.42, 32.56], [2.05, 1.31, 52.83], [2.05, 4.05, 52.49], [4.11, 2.68, 51.98], [2.06, 0.07, 51.35], [4.12, 0.04, 51.22], [2.06, 1.72, 50.28], [2.05, 4.5, 49.71], [4.12, 2.81, 48.82], [2.06, 2.83, 48.71], [4.12, 16.43, 47.87], [2.06, 1.39, 47.48], [2.06, 3.98, 47.14], [4.12, 1.24, 45.58], [4.12, 4.14, 45.24], [2.06, 2.69, 44.85], [4.12, 0.09, 44.01], [2.06, 0.07, 43.91], [4.12, 1.79, 43.06], [4.12, 4.54, 42.4], [2.06, 2.82, 41.55], [4.12, 2.84, 41.45], [2.06, 16.43, 40.61], [4.12, 1.39, 40.22], [4.12, 3.98, 39.88], [2.06, 1.24, 38.32], [2.06, 4.14, 37.98], [4.12, 2.73, 37.58], [2.06, 0.09, 36.78], [4.12, 0.09, 36.62], [2.06, 1.73, 35.71], [2.06, 4.54, 35.11], [4.12, 2.82, 34.21], [2.06, 2.87, 34.12], [4.12, 0.0, 33.68], [2.06, 1.33, 32.94], [2.06, 4.02, 32.56]], "largest_force_eV_per_A": 0.055}, "notes_on_the_results": {"warnings": ["In the slab of BaMgF₄, the elements' potentials have shifted from the bulk's by amounts that differ by 0.31 eV, and their mean places its edges."]}, "run_times": ["structure search with the learned potential PET-MAD and D3 (204 atoms): 349 s on 16 vCPUs (AMD EPYC).", "r²SCAN+rVV10 potentials and edges of a bulk crystal in our DFT code, 2 runs (8 to 12 atoms): 6 s each on 16 vCPUs (AMD EPYC).", "HSE06 band edges of a bulk crystal in our DFT code, 2 runs (8 to 12 atoms): 8 to 13 s each on 16 vCPUs (AMD EPYC, Intel Xeon).", "r²SCAN+rVV10 relaxation of a slab in our DFT code, 3 runs (96 to 204 atoms): 120 to 1,760 s each on 16 vCPUs (Intel Xeon).", "r²SCAN+rVV10 single point of a slab in our DFT code, 3 runs (96 to 204 atoms): 127 to 425 s each on 16 vCPUs (Intel Xeon)."]}